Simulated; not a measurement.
{"formula": "AsP2O7", "space_group": "P1", "property": "band gap", "method": {"name": "HSE06, without phonons or spin–orbit coupling, but for the values that name the coupling", "program": "dft"}, "notes": ["Coordinates of k are in the reciprocal axes of the conventional cell."], "structure": {"cell": {"a": 4.667, "b": 6.899, "c": 8.145, "alpha": 88.26, "beta": 89.16, "gamma": 72.87}, "sites": [["As", "1a", 0, 0, 0], ["As", "1a", 0.4807, 0.5653, 0.5154], ["P", "1a", 0.0272, 0.3782, 0.7637], ["P", "1a", 0.4215, 0.1995, 0.1957], ["P", "1a", 0.6228, 0.7565, 0.8367], ["P", "1a", 0.8432, 0.8276, 0.3274], ["O", "1a", 0.07, 0.1634, 0.8404], ["O", "1a", 0.0776, 0.8184, 0.4505], ["O", "1a", 0.1449, 0.1231, 0.1585], ["O", "1a", 0.3116, 0.4317, 0.7615], ["O", "1a", 0.331, 0.4066, 0.2543], ["O", "1a", 0.3778, 0.8229, 0.9667], ["O", "1a", 0.5118, 0.7703, 0.6611], ["O", "1a", 0.6045, 0.0475, 0.3353], ["O", "1a", 0.6259, 0.1647, 0.039], ["O", "1a", 0.6716, 0.6709, 0.3477], ["O", "1a", 0.7931, 0.5304, 0.8862], ["O", "1a", 0.8488, 0.8806, 0.8382], ["O", "1a", 0.8751, 0.3953, 0.5975], ["O", "1a", 0.9499, 0.8081, 0.1441]], "relaxed_in": "r²SCAN", "starting_structure": "a guess, made by putting other elements into another crystal's structure, and relaxing or resizing it with learned potentials"}, "values": {"band_gap_eV": 4.2, "gap_type": "direct", "valence_top_at": "zone-boundary point k = (0, 0, 0.5)", "conduction_bottom_at": "zone-boundary point k = (0, 0, 0.5)", "least_direct_gap_eV": 4.2, "band_gap_with_spin_orbit_eV": 4.2}, "ground_state": {"method": "r²SCAN", "program": "dft", "energy_above_hull_meV_per_atom": 3, "band_gap_eV": 3.17, "magnetic_order": "none"}, "notes_on_the_results": {"notes": ["The valence bands are as high at a point near k = (0.06, 0.27, −0.49), to within 0.01 eV.", "Spin–orbit coupling doesn't change the gap in r²SCAN on this structure, and so is taken not to change HSE06's."], "on_the_method": {"known_error": "In our tests on crystals other than halides to which it gave 4 to 6 eV, HSE06 missed 14 measured band gaps by 0.4 eV on average, nearly always too narrow, and 28 edges of absorption by as much, either way."}}, "run_times": {"this_property": ["HSE06 single point with band energies (20 atoms, 24 k-points, bands at 7 k-points): 26 s on 16 vCPUs (AMD EPYC).", "r²SCAN+SOC single point with band energies (20 atoms, 48 k-points, with a search for the band edges over many further k-points): 72 s on 16 vCPUs (AMD EPYC).", "Together these used 26 vCPU-minutes.", "Of these, the runs added for a study of the band edges with spin–orbit coupling (methods run: r²SCAN+SOC) used 19 vCPU-minutes.", "A calculation may also rest on runs that weren't added for it."]}}